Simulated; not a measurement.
{"formula": "ThAg2P2", "space_group": "P-3m1", "property": "phonon spectrum", "method": {"name": "harmonic phonons by finite displacements in r²SCAN", "program": "The DFT code for the forces and phonopy 4.13 for the interpolation, with our own scripts for the force constants and sums", "known_error": "In our tests of r²SCAN on insulators without moments, the highest optical frequency at Γ, without any longitudinal shift, was typically 1.3% from the measured one (91 crystals) and the entropy at 298 K 1.2% (62), with nine in ten within about 6 and 4%, but one soft polar mode was 30% too low."}, "notes": ["The force constants are from frozen waves at 8 distinct wavevectors, on a superlattice that is at least 13 Å across.", "The LO–TO splitting is from Born charges and ε∞ found by perturbation theory with r²SCAN.", "The sums over the modes are given whether or not the crystal survives to each temperature, and leave out anharmonicity and thermal expansion.", "An instability between the calculated wavevectors could be missed, as could a weak one to a uniform strain.", "The Debye temperature is that of a Debye spectrum with the same mean frequency, and can lie far from the usual one, which rests on the sound waves.", "The dispersion's lines are in the reciprocal axes of the conventional cell, and run from Γ up to the wave that doubles the primitive cell. A point with * is interpolated, which is least sure for the lowest branches, and can make a real mode imaginary. At ζ = 0 the longitudinal modes have their shift for that direction.", "The vibrations are calculated without spin–orbit coupling, which can shift them with such heavy atoms.", "The remaining notes are on the crystal's structure and ground state.", "The gap in r²SCAN is typically 20 to 30% too narrow, by our tests."], "values": {"has_imaginary_modes": false, "highest_frequency_cm-1": 311, "optical_frequencies_at_gamma_cm-1": [78, 78, 79, 79, 92, 111, 216, 216, 226, 251, 251, 290], "frequencies_at_zone_boundary_cm-1": {"A": [36, 36, 59, 59, 84, 88, 92, 92, 98, 232, 232, 240, 240, 259, 292], "L": [62, 67, 74, 74, 83, 85, 93, 95, 132, 236, 240, 260, 263, 279, 310], "M": [63, 68, 73, 75, 81, 87, 96, 99, 130, 248, 250, 255, 261, 276, 309]}, "dispersion_cm-1": {"(ζ, 0, 0)": {"ζ = 0": [0, 0, 0, 78, 79, 79, 80, 92, 111, 216, 226, 251, 251, 280, 290], "ζ = 1/8*": [24, 29, 49, 77, 78, 80, 82, 92, 113, 222, 226, 252, 255, 284, 287], "ζ = 1/4": [47, 49, 71, 76, 78, 82, 90, 101, 114, 229, 232, 255, 262, 281, 294], "ζ = 3/8*": [60, 64, 71, 76, 80, 85, 92, 105, 122, 240, 242, 257, 265, 275, 305], "ζ = 1/2": [63, 68, 73, 75, 81, 87, 96, 99, 130, 248, 250, 255, 261, 276, 309]}, "(ζ, ζ, 0)": {"ζ = 0": [0, 0, 0, 78, 79, 79, 80, 92, 111, 216, 226, 251, 251, 280, 290], "ζ = 1/6*": [53, 55, 72, 74, 82, 83, 90, 107, 112, 230, 242, 257, 264, 279, 295], "ζ = 1/4": [63, 70, 72, 74, 86, 91, 91, 108, 121, 240, 256, 258, 270, 275, 306], "ζ = 1/3*": [64, 71, 71, 81, 88, 90, 90, 116, 116, 248, 248, 259, 276, 276, 311], "ζ = 1/2": [63, 68, 73, 75, 81, 87, 96, 99, 130, 248, 250, 255, 261, 276, 309]}, "(0, 0, ζ)": {"ζ = 0": [0, 0, 0, 78, 78, 79, 79, 92, 112, 216, 216, 251, 251, 268, 290], "ζ = 1/8*": [12, 12, 27, 73, 73, 84, 84, 92, 111, 218, 218, 250, 250, 267, 290], "ζ = 1/4*": [24, 24, 51, 67, 67, 88, 88, 92, 108, 222, 222, 247, 247, 263, 291], "ζ = 3/8*": [33, 33, 62, 62, 71, 91, 91, 91, 102, 228, 228, 243, 243, 260, 292], "ζ = 1/2": [36, 36, 59, 59, 84, 88, 92, 92, 98, 232, 232, 240, 240, 259, 292]}}, "density_of_states": {"bin_width_cm-1": 20, "percent_of_modes": [0, 1, 5, 23, 21, 7, 3, 0, 0, 0, 0, 7, 14, 11, 4, 4]}, "mean_frequency_cm-1": 154, "mean_frequency_by_element_cm-1": {"Th": 97, "Ag": 82, "P": 255}, "debye_temperature_of_the_mean_frequency_K": 296, "widest_gap_cm-1": 84, "branch_groups": [{"branches": 9, "range_cm-1": [0, 132], "kinetic_energy_percent": {"Ag": 65, "Th": 32}}, {"branches": 6, "range_cm-1": [216, 311], "kinetic_energy_percent": {"P": 96}}], "zero_point_energy_meV_per_atom": 28.7, "vibrational_free_energy_meV_per_atom": {"50 K": 28, "100 K": 22, "200 K": -1, "298 K": -35, "600 K": -182, "1000 K": -437}, "vibrational_entropy_J_per_K_mol_atoms": {"50 K": 5.8, "100 K": 15.0, "200 K": 28.6, "298 K": 37.7, "600 K": 54.6, "1000 K": 67.2}, "isochoric_heat_capacity_J_per_K_mol_atoms": {"50 K": 9.9, "100 K": 16.7, "200 K": 22.0, "298 K": 23.5, "600 K": 24.6, "1000 K": 24.8}, "isochoric_specific_heat_at_298_K_J_per_g_K": 0.231, "mean_on_site_force_constant_N_per_m": {"Th": 153, "Ag": 49, "P": 122}, "rms_displacement_along_one_axis_at_298_K_Å": {"Th": 0.073, "Ag": 0.112, "P": 0.08}, "rms_displacement_along_one_axis_at_0_K_Å": {"Th": 0.029, "Ag": 0.045, "P": 0.048}, "rms_displacement_by_axis_at_298_K_Å": {"Th": {"c": 0.079, "perpendicular to c": 0.07}, "Ag": {"c": 0.108, "perpendicular to c": 0.114}, "P": {"c": 0.081, "perpendicular to c": 0.08}}}, "structure": {"cell": {"a": 4.244, "c": 6.756}, "sites": [["Th", "1a", 0, 0, 0], ["Ag", "2d", "1/3", "2/3", 0.3703], ["P", "2d", "1/3", "2/3", 0.7664]], "relaxed_in": "r²SCAN", "starting_structure": "a guess, made by putting other elements into another crystal's structure, and relaxing or resizing it with learned potentials"}, "ground_state": {"method": "r²SCAN", "program": "dft", "energy_above_hull_meV_per_atom": 2, "magnetic_order": "none"}, "notes_on_the_results": {"notes": ["The optical frequencies at Γ are without the shift of the longitudinal modes, which takes none above the highest.", "The zone's boundary is listed only where a wave doubles the cell. The softest mode there has 59% of its kinetic energy on Th, 30% on Ag and 12% on P, and moves the atoms mostly perpendicular to c. Th moves furthest."]}, "run_times": {"this_property": ["r²SCAN single point, 23 runs: from 13 s (5 atoms, 288 k-points) to 88 s (10 atoms, 144 k-points) on 4 vCPUs (Intel Xeon), summing to 25 min.", "r²SCAN single point, 18 runs (20 atoms, 72 k-points): 12 to 64 s each on 16 vCPUs, summing to 12 min.", "r²SCAN DFPT permittivity and Born charges with their ground state (5 atoms, 196 k-points, 486-point k-mesh for the density and further k-points of its own for the field's response): 1.7 min on 4 vCPUs (Intel Xeon).", "phonopy, phonon spectrum and thermal properties from given force constants (5 atoms): 2 s on 4 vCPUs (AMD EPYC).", "phonopy, phonon density of states from given force constants (5 atoms): 2 s on 4 vCPUs (AMD EPYC).", "phonopy, phonon dispersion from given force constants (5 atoms): 2 s on 4 vCPUs (AMD EPYC).", "Together these used 4.9 vCPU-hours."]}}